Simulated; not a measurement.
{"formula": "Hf2Ir5Ge", "space_group": "Pbam", "property": "orbital make-up of the electronic states", "method": {"name": "r²SCAN, with Löwdin's projections of the states", "program": "our DFT code", "known_error": "In our tests on 61 crystals, our DFT code and VASP agreed within 0.05 eV on a centre and 1 point on a share nine times in ten, but another choice of orbitals often changes a share by 10 to 60% of itself, and typically moves a centre by 0.1 eV, or by 0.3 for an early metal's d and 0.7 for a metal's p."}, "notes": ["Our DFT code projects the states on free atoms' orbitals, made orthogonal by Löwdin's method, and our own script averages over energy, so counts and shares are approximate.", "A shell's centre is the mean energy of the middle 80% of its filled states, over all its element's atoms, and its marks are the means around their 10% and 90% points. Its count includes its share of the bonds, so a formally empty shell has one too.", "Energies are from the Fermi level, and states are counted down to −12 eV, or −17 for Hf 5d, Ge 4s and Ge 4p. A shell may have gaps between its marks, so its centre is a mean and needn't be a level. Weight in a distant band can pull a mark far out, and the centre too.", "Densities of states are of both spins, and are converged to about 5%, except beside narrow peaks and in dips. Those at the Fermi level are averaged over about 0.1 eV, so beside a steep edge they take in its tail.", "The rest of the states lies in shells that aren't named, such as most elements' outer s, or in no orbital, as between the atoms. Most metals' empty p shells aren't projected on, so their neighbours' counts and shares take in part of that weight.", "These states are calculated without spin–orbit coupling, which would split Hf 5d and Ir 5d."], "values": {"filled_shells": {"Hf 5d": {"electrons_per_atom": 3.0, "centre_eV": -3.96, "lower_mark_eV": -6.6, "upper_mark_eV": -1.4}, "Ir 5d": {"electrons_per_atom": 8.0, "centre_eV": -3.38, "lower_mark_eV": -5.8, "upper_mark_eV": -1.3}, "Ge 4s": {"electrons_per_atom": 1.3, "centre_eV": -10.23, "lower_mark_eV": -11.4, "upper_mark_eV": -4.3}, "Ge 4p": {"electrons_per_atom": 2.9, "centre_eV": -4.95, "lower_mark_eV": -7.5, "upper_mark_eV": -1.7}}, "states_at_the_fermi_level_per_eV_per_atom": 0.32, "mean_states_per_eV_per_atom_in_ranges_from_the_fermi_level": {"−1.5 to 0 eV": 0.57, "−0.3 to 0 eV": 0.33, "0 to 0.3 eV": 0.32, "0 to 1.5 eV": 0.37}, "shares_at_the_fermi_level_percent": {"Ir 5d": 83, "Hf 5d": 7, "Ge 4p": 4, "the rest": 7}, "states_at_the_fermi_level_per_eV_per_atom_of_its_element": {"Hf 5d": 0.088, "Ir 5d": 0.43, "Ge 4s": 0.012, "Ge 4p": 0.095}}, "structure": {"cell": {"a": 5.572, "b": 10.994, "c": 4.026}, "sites": [["Hf", "4g", 0.1924, 0.1382, 0], ["Ir", "2b", 0, 0, 0.5], ["Ir", "4g", 0.197, 0.3888, 0], ["Ir", "4h", 0.0523, 0.749, 0.5], ["Ge", "2d", 0, 0.5, 0.5]], "relaxed_in": "r²SCAN", "starting_structure": "a guess, made by putting other elements into another crystal's structure, and relaxing or resizing it with learned potentials"}, "ground_state": {"method": "r²SCAN", "program": "our DFT code", "energy_above_hull_meV_per_atom": 0, "magnetic_order": "none"}, "notes_on_the_results": {"notes": ["Within 1.5 eV of the Fermi level the density of states, per eV and atom and averaged over about 0.1 eV, is highest (1.23) at the lower end of that range. Within 1.5 eV of the Fermi level it is lowest (0.091) at +0.50 eV."]}, "run_times": {"this_property": ["Our DFT code, r²SCAN single point with density of states (16 atoms, 252 k-points, 1,152-point k-mesh for the density of states): 51 s on 16 vCPUs (AMD EPYC)."]}}